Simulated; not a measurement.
{"series": "Tensile strength of grain boundaries of Cu (fcc) with Al", "what_changes": "the boundary, and with it the coverage", "about": "These values are gathered from the members' own records, and the series may have further members that aren't given here. A pair of members is compared in the methods that have both. The methods disagree on it if two put it in opposite orders, each by more than any stated margin, and it's otherwise too close to tell if one is within that margin. Signs are counted likewise. A percentage is null where the mean size is within the margin. Agreement between methods doesn't show that they're right.", "quantities": [{"quantity": "the ideal tensile strength, in GPa", "methods_and_checks": ["Plane-wave PAW DFT in VASP 6.6.1 (our patched build, which its runs name), at 0 K, without vibrations or spin–orbit coupling. A periodic bicrystal is stretched along its boundaries' normal, with its width held at the bulk's and no shear strain, and its atoms are relaxed at each step. The strength is the highest normal stress on that path. r²SCAN, PBEsol and RPBE each have a path of their own, on their own lattice and with their own random shaking. The cell is too small for a crack or a dislocation to start locally, so this is an ideal strength, far above a real one. In our tests, other shaking and a finer k-mesh changed 15 strengths of six boundaries by a median 2%, but one by over 10% (Cu with Bi), and moved Cu's stresses before the peak by up to 9% of its strength, and Al's by about 5%. Merely rerunning an Ir boundary that rearranges changed its strength by up to 12%. Doubling the cell's narrow side lowered the strength of Mo's Σ5 (310) by 11%, and made the Σ3 (111) of Mo and W give way sooner too, but didn't change that of NiAl's Σ5 (310). A second code, our DFT code, with the unstretched cell's height and shear relaxed, gave seven r²SCAN strengths from 5% lower to 0.5% higher. This sort passed its lab check, of the sign of a guest's effect in metals, but with no margin. By the median of two or three boundaries, r²SCAN had the right sign for 36 of 37 pairs of guest and metal that mechanical tests find embrittled, and for 4 of 6 that they find strengthened. Three of those six changes are within 2% of zero, and it wrongly has Th weaken Ir by about 30%. Two more pairs had too few values. Most of the measurements are loose, and the strengths' sizes are unchecked."], "members": [{"member": "Σ5 (210)[001] symmetric tilt boundary, at 7.0 atoms per nm²", "r²SCAN": 19.5, "PBEsol": 20.1, "RPBE": 14.9}, {"member": "Σ5 (310)[001] symmetric tilt boundary, at 4.9 atoms per nm²", "note": "In RPBE, the boundary with Al left its starting form before its highest stress, as neighbours slid by over 1 Å, so that is a rearranged structure's.", "r²SCAN": 19.2, "PBEsol": 20.2, "RPBE": 13.0}], "agreement": {"margin": 1.0, "all methods": {"on_each_member's_sign": {"agree": 2, "disagree": 0}, "on_each_pair's_order": {"agree": 0, "disagree": 0, "too_close_to_tell": 1}}, "PBEsol against r²SCAN": {"on_each_member's_sign": {"agree": 2, "disagree": 0}, "on_each_pair's_order": {"agree": 0, "disagree": 0, "too_close_to_tell": 1}, "mean_difference": 0.8, "mean_absolute_difference_as_percent_of_the_mean_size": 4.1, "mean_absolute_difference_in_changes_between_members_as_percent_of_their_mean_size": null}, "RPBE against r²SCAN": {"on_each_member's_sign": {"agree": 2, "disagree": 0}, "on_each_pair's_order": {"agree": 0, "disagree": 0, "too_close_to_tell": 1}, "mean_difference": -5.4, "mean_absolute_difference_as_percent_of_the_mean_size": 27.9, "mean_absolute_difference_in_changes_between_members_as_percent_of_their_mean_size": null}}}, {"quantity": "its change from that of the clean boundary, in per cent", "methods_and_checks": ["Plane-wave PAW DFT in VASP 6.6.1 (our patched build, which its runs name), at 0 K, without vibrations or spin–orbit coupling. A periodic bicrystal is stretched along its boundaries' normal, with its width held at the bulk's and no shear strain, and its atoms are relaxed at each step. The strength is the highest normal stress on that path. r²SCAN, PBEsol and RPBE each have a path of their own, on their own lattice and with their own random shaking. The cell is too small for a crack or a dislocation to start locally, so this is an ideal strength, far above a real one. In our tests, other shaking and a finer k-mesh changed 15 strengths of six boundaries by a median 2%, but one by over 10% (Cu with Bi), and moved Cu's stresses before the peak by up to 9% of its strength, and Al's by about 5%. Merely rerunning an Ir boundary that rearranges changed its strength by up to 12%. Doubling the cell's narrow side lowered the strength of Mo's Σ5 (310) by 11%, and made the Σ3 (111) of Mo and W give way sooner too, but didn't change that of NiAl's Σ5 (310). A second code, our DFT code, with the unstretched cell's height and shear relaxed, gave seven r²SCAN strengths from 5% lower to 0.5% higher. This sort passed its lab check, of the sign of a guest's effect in metals, but with no margin. By the median of two or three boundaries, r²SCAN had the right sign for 36 of 37 pairs of guest and metal that mechanical tests find embrittled, and for 4 of 6 that they find strengthened. Three of those six changes are within 2% of zero, and it wrongly has Th weaken Ir by about 30%. Two more pairs had too few values. Most of the measurements are loose, and the strengths' sizes are unchecked."], "members": [{"member": "Σ5 (210)[001] symmetric tilt boundary, at 7.0 atoms per nm²", "r²SCAN": 1.7, "PBEsol": -5.8, "RPBE": 0.5}, {"member": "Σ5 (310)[001] symmetric tilt boundary, at 4.9 atoms per nm²", "note": "In RPBE, the boundary with Al left its starting form before its highest stress, as neighbours slid by over 1 Å, so that is a rearranged structure's.", "r²SCAN": 9.5, "PBEsol": 8.6, "RPBE": 2.3}], "agreement": {"margin": 10.0, "all methods": {"on_each_member's_sign": {"agree": 0, "disagree": 0, "too_close_to_tell": 2}, "on_each_pair's_order": {"agree": 0, "disagree": 0, "too_close_to_tell": 1}}, "PBEsol against r²SCAN": {"on_each_member's_sign": {"agree": 0, "disagree": 0, "too_close_to_tell": 2}, "on_each_pair's_order": {"agree": 0, "disagree": 0, "too_close_to_tell": 1}, "mean_difference": -4.2, "mean_absolute_difference_as_percent_of_the_mean_size": null, "mean_absolute_difference_in_changes_between_members_as_percent_of_their_mean_size": null}, "RPBE against r²SCAN": {"on_each_member's_sign": {"agree": 0, "disagree": 0, "too_close_to_tell": 2}, "on_each_pair's_order": {"agree": 0, "disagree": 0, "too_close_to_tell": 1}, "mean_difference": -4.2, "mean_absolute_difference_as_percent_of_the_mean_size": null, "mean_absolute_difference_in_changes_between_members_as_percent_of_their_mean_size": null}}}]}